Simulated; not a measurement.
{"series": "added H, on bare cubic TaN(100)", "what_changes": "the coverage", "about": "These values are gathered from the members' own records, and the series may have further members that aren't given here. A pair of members is compared in the methods that have both. The methods disagree on it if two put it in opposite orders, each by more than any stated margin, and it's otherwise too close to tell if one is within that margin. Signs are counted likewise. A percentage is null where the mean size is within the margin. Agreement between methods doesn't show that they're right.", "quantities": [{"quantity": "the mean energy of 1/2 H₂(g) → H(surface), in eV", "methods_and_checks": ["r²SCAN+rVV10, on the lowest structures that a search on learned potentials and DFT's relaxations found. A mean or a change counts from the starting surface. RPBE and rev-vdW-DF2 are single points on the r²SCAN+rVV10 structures and lattice, and of those only rev-vdW-DF2 has dispersion. The cell keeps the untreated lattice, so a modified layer can be strained. Energies have no zero-point, thermal or spin–orbit terms, and none is a barrier. These values haven't been checked against measurements. "], "members": [{"member": "1.3 per nm², or 1/8 for each (1×1) cell of the unreconstructed face", "note": "The added atoms lie on the surface, and break none of its back bonds. Its own record lists a doubt.", "r²SCAN+rVV10": -0.48, "RPBE": -0.25, "rev-vdW-DF2": -0.34}, {"member": "2.6 per nm², or 1/4 for each (1×1) cell of the unreconstructed face", "note": "The added atoms lie on the surface, and break none of its back bonds. Its own record lists a doubt.", "r²SCAN+rVV10": -0.45, "RPBE": -0.23, "rev-vdW-DF2": -0.31}, {"member": "5.2 per nm², or 1/2 for each (1×1) cell of the unreconstructed face", "note": "The added atoms lie on the surface, and break none of its back bonds. Its own record lists a doubt.", "r²SCAN+rVV10": -0.41, "RPBE": -0.2, "rev-vdW-DF2": -0.28}, {"member": "7.8 per nm², or 3/4 for each (1×1) cell of the unreconstructed face", "note": "Back bonds broken in the cell: 8. Added atoms that lie beneath a neighbour, other than H on N, O or a halogen: 0. Atoms other than H, N, O, S and halogens that lie over 1.2 Å from the starting places that they best match: 1 Ta (up to 3.8 Å; 1 lifted by over 1.5 Å, and at most 3.8). Its own record lists a doubt.", "r²SCAN+rVV10": -0.36, "RPBE": -0.29, "rev-vdW-DF2": -0.24}, {"member": "10.4 per nm², or 1 for each (1×1) cell of the unreconstructed face", "note": "Back bonds broken in the cell: 8. Added atoms that lie beneath a neighbour, other than H on N, O or a halogen: 1. Atoms other than H, N, O, S and halogens that lie over 1.2 Å from the starting places that they best match: 1 Ta (up to 3.8 Å; 1 lifted by over 1.5 Å, and at most 3.8). Its own record lists a doubt.", "r²SCAN+rVV10": -0.36, "RPBE": -0.24, "rev-vdW-DF2": -0.24}, {"member": "15.6 per nm², or 3/2 for each (1×1) cell of the unreconstructed face", "note": "Back bonds broken in the cell: 17. Added atoms that lie beneath a neighbour: 0. Atoms other than H, N, O, S and halogens that lie over 1.2 Å from the starting places that they best match: 8 Ta (up to 1.9 Å). With so many moved, another matching of the atoms could give far fewer broken and new bonds. New bonds among the surface's own atoms: 16 Ta–N. Its own record lists a doubt.", "r²SCAN+rVV10": -0.45, "RPBE": -0.3, "rev-vdW-DF2": -0.32}, {"member": "20.8 per nm², or 2 for each (1×1) cell of the unreconstructed face", "note": "Back bonds broken in the cell: 8. Added atoms that lie beneath a neighbour: 0. Atoms other than H, N, O, S and halogens that lie over 1.2 Å from the starting places that they best match: 8 Ta (up to 1.9 Å). With so many moved, another matching of the atoms could give far fewer broken and new bonds. New bonds among the surface's own atoms: 8 Ta–N. Its own record lists a doubt.", "r²SCAN+rVV10": -0.48, "RPBE": -0.32, "rev-vdW-DF2": -0.37}], "agreement": {"margin": 0.03, "all methods": {"on_each_member's_sign": {"agree": 7, "disagree": 0}, "on_each_pair's_order": {"agree": 5, "disagree": 4, "too_close_to_tell": 12}}, "RPBE against r²SCAN+rVV10": {"on_each_member's_sign": {"agree": 7, "disagree": 0}, "on_each_pair's_order": {"agree": 5, "disagree": 4, "too_close_to_tell": 12}, "mean_difference": 0.166, "mean_absolute_difference_as_percent_of_the_mean_size": 38.8, "mean_absolute_difference_in_changes_between_members_as_percent_of_their_mean_size": 115.6}, "rev-vdW-DF2 against r²SCAN+rVV10": {"on_each_member's_sign": {"agree": 7, "disagree": 0}, "on_each_pair's_order": {"agree": 13, "disagree": 0, "too_close_to_tell": 8}, "mean_difference": 0.127, "mean_absolute_difference_as_percent_of_the_mean_size": 29.8, "mean_absolute_difference_in_changes_between_members_as_percent_of_their_mean_size": 21.9}}}, {"quantity": "the change of the work function, in eV", "methods_and_checks": [{"for": ["1.3 per nm², or 1/8 for each (1×1) cell of the unreconstructed face", "2.6 per nm², or 1/4 for each (1×1) cell of the unreconstructed face", "5.2 per nm², or 1/2 for each (1×1) cell of the unreconstructed face"], "about": "r²SCAN+rVV10, on the lowest structures that a search on learned potentials and DFT's relaxations found. A mean or a change counts from the starting surface. RPBE and rev-vdW-DF2 are single points on the r²SCAN+rVV10 structures and lattice, and of those only rev-vdW-DF2 has dispersion. The cell keeps the untreated lattice, so a modified layer can be strained. Energies have no zero-point, thermal or spin–orbit terms, and none is a barrier. These values haven't been checked against measurements. "}, {"for": ["7.8 per nm², or 3/4 for each (1×1) cell of the unreconstructed face", "10.4 per nm², or 1 for each (1×1) cell of the unreconstructed face", "15.6 per nm², or 3/2 for each (1×1) cell of the unreconstructed face", "20.8 per nm², or 2 for each (1×1) cell of the unreconstructed face"], "about": "r²SCAN+rVV10, on the lowest structures that a search on learned potentials and DFT's relaxations found. A mean or a change counts from the starting surface. RPBE and rev-vdW-DF2 are single points on the r²SCAN+rVV10 structures and lattice, and of those only rev-vdW-DF2 has dispersion. The cell keeps the untreated lattice, so a modified layer can be strained. Energies have no zero-point, thermal or spin–orbit terms, and none is a barrier. These values haven't been checked against measurements. A rebuilt layer's shift of levels depends on the structure that its search ended in, which all the methods share. In 76 such layers a second search moved it by a mean 22% (0.24 eV) in r²SCAN+rVV10, and by up to 2 eV, with a change of sign. It moved 78 plain overlayers' shifts by a mean 4%, and seven of those by 0.05 to 0.5 eV."}], "members": [{"member": "1.3 per nm², or 1/8 for each (1×1) cell of the unreconstructed face", "note": "Its own record lists a doubt.", "r²SCAN+rVV10": 0.46, "RPBE": 0.46, "rev-vdW-DF2": 0.42}, {"member": "2.6 per nm², or 1/4 for each (1×1) cell of the unreconstructed face", "note": "Its own record lists a doubt.", "r²SCAN+rVV10": 0.93, "RPBE": 0.93, "rev-vdW-DF2": 0.84}, {"member": "5.2 per nm², or 1/2 for each (1×1) cell of the unreconstructed face", "note": "Its own record lists a doubt.", "r²SCAN+rVV10": 1.99, "RPBE": 1.99, "rev-vdW-DF2": 1.8}, {"member": "7.8 per nm², or 3/4 for each (1×1) cell of the unreconstructed face", "note": "Its own record lists a doubt.", "r²SCAN+rVV10": 0.38, "RPBE": 0.42, "rev-vdW-DF2": 0.26}, {"member": "10.4 per nm², or 1 for each (1×1) cell of the unreconstructed face", "note": "Its own record lists a doubt.", "r²SCAN+rVV10": 0.65, "RPBE": 0.69, "rev-vdW-DF2": 0.51}, {"member": "15.6 per nm², or 3/2 for each (1×1) cell of the unreconstructed face", "note": "Its own record lists a doubt.", "r²SCAN+rVV10": 1.67, "RPBE": 1.63, "rev-vdW-DF2": 1.39}, {"member": "20.8 per nm², or 2 for each (1×1) cell of the unreconstructed face", "note": "Its own record lists a doubt.", "r²SCAN+rVV10": 1.21, "RPBE": 1.24, "rev-vdW-DF2": 0.98}], "agreement": {"margin": 0.03, "all methods": {"on_each_member's_sign": {"agree": 7, "disagree": 0}, "on_each_pair's_order": {"agree": 21, "disagree": 0}}, "RPBE against r²SCAN+rVV10": {"on_each_member's_sign": {"agree": 7, "disagree": 0}, "on_each_pair's_order": {"agree": 21, "disagree": 0}, "mean_difference": 0.01, "mean_absolute_difference_as_percent_of_the_mean_size": 2.1, "mean_absolute_difference_in_changes_between_members_as_percent_of_their_mean_size": 4.5}, "rev-vdW-DF2 against r²SCAN+rVV10": {"on_each_member's_sign": {"agree": 7, "disagree": 0}, "on_each_pair's_order": {"agree": 21, "disagree": 0}, "mean_difference": -0.156, "mean_absolute_difference_as_percent_of_the_mean_size": 15.0, "mean_absolute_difference_in_changes_between_members_as_percent_of_their_mean_size": 13.7}}}, {"quantity": "the energy to take off TaH(g), in eV", "methods_and_checks": ["r²SCAN+rVV10. Each value is one local removal from the lowest structure that a search found, with ligands from within 5 Å. What stays behind was only relaxed, so a value is an upper bound, and can jump by several eV between members with the atom that was within reach and how well its hole heals. All the methods share those structures, so their agreement doesn't make such a jump a trend in etching. None has been checked against a measurement. RPBE and rev-vdW-DF2 are single points on the r²SCAN+rVV10 structures and lattice, and of those only rev-vdW-DF2 has dispersion. The cell keeps the untreated lattice, so a modified layer can be strained. Energies have no zero-point, thermal or spin–orbit terms, and none is a barrier."], "members": [{"member": "1.3 per nm², or 1/8 for each (1×1) cell of the unreconstructed face", "note": "Bonds cut: 5 Ta–N. It had 1 of its 1 ligand already. Its own record lists a doubt.", "r²SCAN+rVV10": 8.95, "RPBE": 7.76, "rev-vdW-DF2": 9.17}, {"member": "2.6 per nm², or 1/4 for each (1×1) cell of the unreconstructed face", "note": "Bonds cut: 5 Ta–N. It had 1 of its 1 ligand already. Its own record lists a doubt.", "r²SCAN+rVV10": 8.82, "RPBE": 7.65, "rev-vdW-DF2": 9.06}, {"member": "5.2 per nm², or 1/2 for each (1×1) cell of the unreconstructed face", "note": "Bonds cut: 5 Ta–N. It had 1 of its 1 ligand already. Its own record lists a doubt.", "r²SCAN+rVV10": 8.79, "RPBE": 7.71, "rev-vdW-DF2": 9.12}, {"member": "7.8 per nm², or 3/4 for each (1×1) cell of the unreconstructed face", "note": "Bonds cut: 5 Ta–N. It had 1 of its 1 ligand already. Its own record lists a doubt.", "r²SCAN+rVV10": 8.71, "RPBE": 7.41, "rev-vdW-DF2": 8.88}, {"member": "10.4 per nm², or 1 for each (1×1) cell of the unreconstructed face", "note": "Bonds cut: 5 Ta–N. It had 1 of its 1 ligand already. Its own record lists a doubt.", "r²SCAN+rVV10": 8.46, "RPBE": 7.14, "rev-vdW-DF2": 8.62}], "agreement": {"margin": 0.03, "all methods": {"on_each_member's_sign": {"agree": 5, "disagree": 0}, "on_each_pair's_order": {"agree": 9, "disagree": 0, "too_close_to_tell": 1}}, "RPBE against r²SCAN+rVV10": {"on_each_member's_sign": {"agree": 5, "disagree": 0}, "on_each_pair's_order": {"agree": 9, "disagree": 0, "too_close_to_tell": 1}, "mean_difference": -1.21, "mean_absolute_difference_as_percent_of_the_mean_size": 13.9, "mean_absolute_difference_in_changes_between_members_as_percent_of_their_mean_size": 56.0}, "rev-vdW-DF2 against r²SCAN+rVV10": {"on_each_member's_sign": {"agree": 5, "disagree": 0}, "on_each_pair's_order": {"agree": 9, "disagree": 0, "too_close_to_tell": 1}, "mean_difference": 0.224, "mean_absolute_difference_as_percent_of_the_mean_size": 2.6, "mean_absolute_difference_in_changes_between_members_as_percent_of_their_mean_size": 37.6}}}, {"quantity": "the energy to take off NH₃(g), in eV", "methods_and_checks": ["r²SCAN+rVV10. Each value is one local removal from the lowest structure that a search found, with ligands from within 5 Å. What stays behind was only relaxed, so a value is an upper bound, and can jump by several eV between members with the atom that was within reach and how well its hole heals. All the methods share those structures, so their agreement doesn't make such a jump a trend in etching. None has been checked against a measurement. RPBE and rev-vdW-DF2 are single points on the r²SCAN+rVV10 structures and lattice, and of those only rev-vdW-DF2 has dispersion. The cell keeps the untreated lattice, so a modified layer can be strained. Energies have no zero-point, thermal or spin–orbit terms, and none is a barrier."], "members": [{"member": "7.8 per nm², or 3/4 for each (1×1) cell of the unreconstructed face", "note": "Bonds cut: 5 Ta–N, 2 Ta–H and 2 N–H. It had none of its 3 ligands, and took 3 from other atoms. With the rest in its lowest known form it would be 2.48 eV in r²SCAN+rVV10, by a run with a doubt. Its own record lists a doubt.", "r²SCAN+rVV10": 3.16, "RPBE": 2.1, "rev-vdW-DF2": 2.9}, {"member": "10.4 per nm², or 1 for each (1×1) cell of the unreconstructed face", "note": "Bonds cut: 5 Ta–N, 2 Ta–H and 1 N–H. It had none of its 3 ligands, and took 3 from other atoms. Its own record lists a doubt.", "r²SCAN+rVV10": 3.08, "RPBE": 1.88, "rev-vdW-DF2": 2.8}, {"member": "15.6 per nm², or 3/2 for each (1×1) cell of the unreconstructed face", "note": "Bonds cut: 6 Ta–H and 6 Ta–N. It had none of its 3 ligands, and took 3 from other atoms. Its own record lists a doubt.", "r²SCAN+rVV10": 5.61, "RPBE": 4.35, "rev-vdW-DF2": 5.43}, {"member": "20.8 per nm², or 2 for each (1×1) cell of the unreconstructed face", "note": "Bonds cut: 6 Ta–H and 6 Ta–N. It had none of its 3 ligands, and took 3 from other atoms. Its own record lists a doubt.", "r²SCAN+rVV10": 4.73, "RPBE": 3.57, "rev-vdW-DF2": 4.67}], "agreement": {"margin": 0.03, "all methods": {"on_each_member's_sign": {"agree": 4, "disagree": 0}, "on_each_pair's_order": {"agree": 6, "disagree": 0}}, "RPBE against r²SCAN+rVV10": {"on_each_member's_sign": {"agree": 4, "disagree": 0}, "on_each_pair's_order": {"agree": 6, "disagree": 0}, "mean_difference": -1.17, "mean_absolute_difference_as_percent_of_the_mean_size": 28.2, "mean_absolute_difference_in_changes_between_members_as_percent_of_their_mean_size": 7.0}, "rev-vdW-DF2 against r²SCAN+rVV10": {"on_each_member's_sign": {"agree": 4, "disagree": 0}, "on_each_pair's_order": {"agree": 6, "disagree": 0}, "mean_difference": -0.195, "mean_absolute_difference_as_percent_of_the_mean_size": 4.7, "mean_absolute_difference_in_changes_between_members_as_percent_of_their_mean_size": 8.1}}}, {"quantity": "the energy to take off Ta(g), in eV", "methods_and_checks": ["r²SCAN+rVV10. Each value is one local removal from the lowest structure that a search found, with ligands from within 5 Å. What stays behind was only relaxed, so a value is an upper bound, and can jump by several eV between members with the atom that was within reach and how well its hole heals. All the methods share those structures, so their agreement doesn't make such a jump a trend in etching. None has been checked against a measurement. RPBE and rev-vdW-DF2 are single points on the r²SCAN+rVV10 structures and lattice, and of those only rev-vdW-DF2 has dispersion. The cell keeps the untreated lattice, so a modified layer can be strained. Energies have no zero-point, thermal or spin–orbit terms, and none is a barrier."], "members": [{"member": "15.6 per nm², or 3/2 for each (1×1) cell of the unreconstructed face", "note": "Bonds cut: 4 Ta–N and 2 Ta–H. Its own record lists a doubt.", "r²SCAN+rVV10": 9.96, "RPBE": 8.8, "rev-vdW-DF2": 9.99}, {"member": "20.8 per nm², or 2 for each (1×1) cell of the unreconstructed face", "note": "Bonds cut: 4 Ta–N and 4 Ta–H. Its own record lists a doubt.", "r²SCAN+rVV10": 10.96, "RPBE": 9.82, "rev-vdW-DF2": 11.02}], "agreement": {"margin": 0.03, "all methods": {"on_each_member's_sign": {"agree": 2, "disagree": 0}, "on_each_pair's_order": {"agree": 1, "disagree": 0}}, "RPBE against r²SCAN+rVV10": {"on_each_member's_sign": {"agree": 2, "disagree": 0}, "on_each_pair's_order": {"agree": 1, "disagree": 0}, "mean_difference": -1.15, "mean_absolute_difference_as_percent_of_the_mean_size": 11.0, "mean_absolute_difference_in_changes_between_members_as_percent_of_their_mean_size": 2.0}, "rev-vdW-DF2 against r²SCAN+rVV10": {"on_each_member's_sign": {"agree": 2, "disagree": 0}, "on_each_pair's_order": {"agree": 1, "disagree": 0}, "mean_difference": 0.045, "mean_absolute_difference_as_percent_of_the_mean_size": 0.4, "mean_absolute_difference_in_changes_between_members_as_percent_of_their_mean_size": 3.0}}}]}